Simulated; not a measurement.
{"formula": "Y2Pd4CuP3", "space_group": "P-4m2", "property": "orbital make-up of the electronic states", "method": {"name": "r²SCAN, with Löwdin's projections of the states", "program": "our DFT code", "known_error": "In our tests on 61 crystals, our DFT code and VASP agreed within 0.05 eV on a centre and 1 point on a share nine times in ten, but another choice of orbitals often changes a share by 10 to 60% of itself, and typically moves a centre by 0.1 eV, or by 0.3 for an early metal's d and 0.7 for a metal's p."}, "notes": ["Our DFT code projects the states on free atoms' orbitals, made orthogonal by Löwdin's method, and our own script averages over energy, so counts and shares are approximate.", "A shell's centre is the mean energy of the middle 80% of its filled states, over all its element's atoms, and its marks are the means around their 10% and 90% points. Its count includes its share of the bonds, so a formally empty shell has one too.", "Energies are from the Fermi level, and states are counted down to −12 eV, or −17 for Y 4d and P 3p. A shell may have gaps between its marks, so its centre is a mean and needn't be a level. Weight in a distant band can pull a mark far out, and the centre too.", "Densities of states are of both spins, and are converged to about 5%, except beside narrow peaks and in dips. Those at the Fermi level are averaged over about 0.1 eV, so beside a steep edge they take in its tail.", "The rest of the states lies in shells that aren't named, such as most elements' outer s, or in no orbital, as between the atoms. Most metals' empty p shells aren't projected on, so their neighbours' counts and shares take in part of that weight.", "The d shell of Y is wide enough to take in part of the neighbours' states, so its weight in the filled states and at the Fermi level can be too high."], "values": {"filled_shells": {"Y 4d": {"electrons_per_atom": 2.1, "centre_eV": -2.91, "lower_mark_eV": null, "upper_mark_eV": -0.4}, "Pd 4d": {"electrons_per_atom": 9.2, "centre_eV": -3.98, "lower_mark_eV": -6.0, "upper_mark_eV": -1.7}, "Cu 3d": {"electrons_per_atom": 9.8, "centre_eV": -2.83, "lower_mark_eV": -4.5, "upper_mark_eV": -1.6}, "P 3p": {"electrons_per_atom": 3.8, "centre_eV": -4.38, "lower_mark_eV": -6.5, "upper_mark_eV": -0.8}}, "states_at_the_fermi_level_per_eV_per_atom": 0.37, "mean_states_per_eV_per_atom_in_ranges_from_the_fermi_level": {"−1.5 to 0 eV": 0.54, "−0.3 to 0 eV": 0.43, "0 to 0.3 eV": 0.38, "0 to 1.5 eV": 0.33}, "shares_at_the_fermi_level_percent": {"Y 4d": 27, "Pd 4d": 27, "P 3p": 26, "Cu 3d": 3, "the rest": 16}, "states_at_the_fermi_level_per_eV_per_atom_of_its_element": {"Y 4d": 0.5, "Pd 4d": 0.25, "Cu 3d": 0.11, "P 3p": 0.32}}, "structure": {"cell": {"a": 4.112, "c": 9.899}, "sites": [["Y", "2g", 0, 0.5, 0.246], ["Pd", "1a", 0, 0, 0], ["Pd", "1b", 0.5, 0.5, 0], ["Pd", "2g", 0, 0.5, 0.6287], ["Cu", "1c", 0.5, 0.5, 0.5], ["P", "1d", 0, 0, 0.5], ["P", "2g", 0, 0.5, 0.8609]], "relaxed_in": "r²SCAN", "starting_structure": "a guess, made by putting other elements into a known structure and scaling its cell"}, "ground_state": {"method": "r²SCAN", "program": "our DFT code", "energy_above_hull_meV_per_atom": 107, "magnetic_order": "none"}, "notes_on_the_results": {"notes": ["Part of Y 4d lies far down, among the s bands, which pull its lower mark down to −8.2 eV, so that isn't given as a value.", "Within 1.5 eV of the Fermi level the density of states, per eV and atom and averaged over about 0.1 eV, is highest (0.71) at the lower end of that range. Within 1.5 eV of the Fermi level it is lowest (0.24) at the upper end of that range."]}, "run_times": {"this_property": ["Our DFT code, r²SCAN single point with density of states (10 atoms, 324 k-points, 1,792-point k-mesh for the density of states): 28 s on 16 vCPUs (AMD EPYC)."]}}